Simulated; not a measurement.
{"series": "The wires of Al2Sc (C15) along [110]", "what_changes": "the diameter, and with it the cross-section's shape and any surplus element", "about": "These values are gathered from the members' own records, and the series may have further members that aren't given here. A pair of members is compared in the methods that have both. The methods disagree on it if two put it in opposite orders, each by more than any stated margin, and it's otherwise too close to tell if one is within that margin. Signs are counted likewise. A percentage is null where the mean size is within the margin. Agreement between methods doesn't show that they're right.", "quantities": [{"quantity": "the ballistic conductance per area along [110], in 1/(fΩ m²)", "methods_and_checks": ["Plane-wave DFT in VASP, for perfect, free-standing cuts through the crystal, relaxed in r²SCAN in their shortest repeat, and scaled to each other method's lattice. Sizes are nominal. The ballistic conductance counts the open channels at 300 K, and isn't a resistivity. It hasn't been checked against measurements."], "members": [{"member": "0.46 nm, of Al3Sc2", "note": "It has moments in r²SCAN, unlike the bulk in these runs. r²SCAN tends to overestimate a metal's moments, so they may be too large or spurious. In r²SCAN it has a gap, so only thermal carriers conduct, and their number is very unsure, as these functionals usually underestimate gaps. The work function is then counted from within that gap. In r²SCAN a start from larger moments didn't settle or gave no result.", "r²SCAN": 0.0013, "PBEsol": 0.633, "RPBE": 0.42}, {"member": "0.62 nm, of Al6Sc3", "note": "It has moments in r²SCAN, unlike the bulk in these runs. r²SCAN tends to overestimate a metal's moments, so they may be too large or spurious. The methods differ by over half on the largest moment, which is part of their spread. In r²SCAN it has a gap, so only thermal carriers conduct, and their number is very unsure, as these functionals usually underestimate gaps. The work function is then counted from within that gap.", "r²SCAN": 0.0542, "PBEsol": 0.53, "RPBE": 0.428}, {"member": "0.80 nm, of Al10Sc5", "note": "It has moments in r²SCAN, unlike the bulk in these runs. r²SCAN tends to overestimate a metal's moments, so they may be too large or spurious. In r²SCAN the conductance changes by over half within 0.1 eV of the chemical potential, so a small error in the levels would move it much.", "r²SCAN": 0.167, "PBEsol": 0.324, "RPBE": 0.317}, {"member": "0.95 nm, of Al14Sc7", "note": "It has moments in r²SCAN, unlike the bulk in these runs. r²SCAN tends to overestimate a metal's moments, so they may be too large or spurious. In r²SCAN two starts ended in different states of the spins, and this is the lowest that we found. In PBEsol the density hadn't fully settled after three restarts, which can move the work function by tenths of an eV.", "r²SCAN": 0.295, "PBEsol": 0.359, "RPBE": 0.3}, {"member": "1.19 nm, of Al22Sc11", "note": "It has moments in r²SCAN, unlike the bulk in these runs. r²SCAN tends to overestimate a metal's moments, so they may be too large or spurious.", "r²SCAN": 0.227, "PBEsol": 0.34, "RPBE": 0.292}], "agreement": {"margin": 0.02, "all methods": {"on_each_member's_sign": {"agree": 4, "disagree": 0, "too_close_to_tell": 1}, "on_each_pair's_order": {"agree": 0, "disagree": 8, "too_close_to_tell": 2}}, "PBEsol against r²SCAN": {"on_each_member's_sign": {"agree": 4, "disagree": 0, "too_close_to_tell": 1}, "on_each_pair's_order": {"agree": 1, "disagree": 7, "too_close_to_tell": 2}, "mean_difference": 0.288, "mean_absolute_difference_as_percent_of_the_mean_size": 193.6, "mean_absolute_difference_in_changes_between_members_as_percent_of_their_mean_size": 197.1}, "RPBE against r²SCAN": {"on_each_member's_sign": {"agree": 4, "disagree": 0, "too_close_to_tell": 1}, "on_each_pair's_order": {"agree": 0, "disagree": 7, "too_close_to_tell": 3}, "mean_difference": 0.202, "mean_absolute_difference_as_percent_of_the_mean_size": 136.0, "mean_absolute_difference_in_changes_between_members_as_percent_of_their_mean_size": 149.5}}}, {"quantity": "the excess energy over the bulk and any surplus element, for the nominal surface, in J/m²", "methods_and_checks": ["Plane-wave DFT in VASP, for perfect, free-standing cuts through the crystal, relaxed in r²SCAN in their shortest repeat, and scaled to each other method's lattice. Sizes are nominal. The ballistic conductance counts the open channels at 300 K, and isn't a resistivity. It hasn't been checked against measurements."], "members": [{"member": "0.46 nm, of Al3Sc2", "note": "It has moments in r²SCAN, unlike the bulk in these runs. r²SCAN tends to overestimate a metal's moments, so they may be too large or spurious. In r²SCAN it has a gap, so only thermal carriers conduct, and their number is very unsure, as these functionals usually underestimate gaps. The work function is then counted from within that gap. In r²SCAN a start from larger moments didn't settle or gave no result.", "r²SCAN": 1.71, "PBEsol": 1.75, "RPBE": 1.45}, {"member": "0.62 nm, of Al6Sc3", "note": "It has moments in r²SCAN, unlike the bulk in these runs. r²SCAN tends to overestimate a metal's moments, so they may be too large or spurious. The methods differ by over half on the largest moment, which is part of their spread. In r²SCAN it has a gap, so only thermal carriers conduct, and their number is very unsure, as these functionals usually underestimate gaps. The work function is then counted from within that gap.", "r²SCAN": 1.68, "PBEsol": 1.71, "RPBE": 1.42}, {"member": "0.80 nm, of Al10Sc5", "note": "It has moments in r²SCAN, unlike the bulk in these runs. r²SCAN tends to overestimate a metal's moments, so they may be too large or spurious. In r²SCAN the conductance changes by over half within 0.1 eV of the chemical potential, so a small error in the levels would move it much.", "r²SCAN": 1.66, "PBEsol": 1.7, "RPBE": 1.41}, {"member": "0.95 nm, of Al14Sc7", "note": "It has moments in r²SCAN, unlike the bulk in these runs. r²SCAN tends to overestimate a metal's moments, so they may be too large or spurious. In r²SCAN two starts ended in different states of the spins, and this is the lowest that we found. In PBEsol the density hadn't fully settled after three restarts, which can move the work function by tenths of an eV.", "r²SCAN": 1.52, "PBEsol": 1.6, "RPBE": 1.31}, {"member": "1.19 nm, of Al22Sc11", "note": "It has moments in r²SCAN, unlike the bulk in these runs. r²SCAN tends to overestimate a metal's moments, so they may be too large or spurious.", "r²SCAN": 1.57, "PBEsol": 1.64, "RPBE": 1.35}], "agreement": {"margin": 0.03, "all methods": {"on_each_member's_sign": {"agree": 5, "disagree": 0}, "on_each_pair's_order": {"agree": 8, "disagree": 0, "too_close_to_tell": 2}}, "PBEsol against r²SCAN": {"on_each_member's_sign": {"agree": 5, "disagree": 0}, "on_each_pair's_order": {"agree": 8, "disagree": 0, "too_close_to_tell": 2}, "mean_difference": 0.052, "mean_absolute_difference_as_percent_of_the_mean_size": 3.2, "mean_absolute_difference_in_changes_between_members_as_percent_of_their_mean_size": 26.5}, "RPBE against r²SCAN": {"on_each_member's_sign": {"agree": 5, "disagree": 0}, "on_each_pair's_order": {"agree": 8, "disagree": 0, "too_close_to_tell": 2}, "mean_difference": -0.24, "mean_absolute_difference_as_percent_of_the_mean_size": 14.7, "mean_absolute_difference_in_changes_between_members_as_percent_of_their_mean_size": 28.6}}}]}